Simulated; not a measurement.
{"material": "R-3m NaHoS₂(10-14) on P-4m2 AlInP₂(001) [zincblende (100)]", "family": "junctions of semiconductors and insulators", "design": {"substrate": "AlInP2", "film": "NaHoS2", "fit": 1}, "method": "One abrupt interface between two stoichiometric slabs in vacuum, at 0 K, with the film strained to the substrate. Indices are on the axes of each space group's standard setting. Each crystal was relaxed beforehand in r²SCAN+rVV10 in VASP. The learned potential PET-MAD ranked its faces and endings, and with D3 chose the arrangement, and but for magnetic metals and some other magnets set the film's thinning and inner displacements and each slab's far face, which DFT holds as they are. r²SCAN+rVV10 in our DFT code (PAW, 480 eV, dipole correction) relaxed up to 6 Å on each side of the interface, and the same atoms of each slab alone, for up to three pairs of endings. The values are those of the pair with the highest work of separation less the cost of its two cuts, which is the potential's less what the bare slabs gain in DFT. Band edges are those of the unstrained bulk crystals in HSE06, plus any spin–orbit shift from r²SCAN in VASP, lined up by the atoms' potentials in each slab's middle, and followed to the interface along any field there.", "check_against_measurements": {"summary": "The valence offsets were compared with published measurements on 103 pairs, whatever face was measured, and the conduction offsets on 40, many of them derived from measured gaps. They were 0.91 and 0.93 eV off (root mean square). Half of the valence offsets were within 0.38 eV, but 19 missed by over 1 eV, and the worst by 3.9 eV. Sorted afterwards, those with a face that is said to be made neutral by a partly filled plane, or with a warning of a field, did no better than predicting no change, and those with a gap of over 6 eV were about 1.2 eV off. The work and the dipole are unchecked. About a fifth of the library was added after this comparison: most of its magnets, ordered alloys and semimetals, every crystal of over 24 atoms, and those with Pr, Nd or a noble gas.", "properties": {"valence offset": {"bar": "missed, with a mean error in a change of 0.92 eV, against a bar of 0.35 and 1.76 for predicting no change", "least_change_taken_as_resolved": "0.95 eV"}, "conduction offset": {"bar": "missed, with a mean error in a change of 0.70 eV, against a bar of 0.35 and 1.42 for predicting no change", "least_change_taken_as_resolved": "0.95 eV"}}}, "warnings": ["Under this face, AlInP₂'s ordered cell has planes with unlike shares of In and Al, where a random alloy's are alike. So its bare levels and the values belong to this ordering and ending, and needn't be the alloy's.", "The 4f electrons of Ho are held in the core, as for a trivalent atom, by pslibrary's PAW files with an added f projector that was set by agreement with VASP.", "AlInP₂ is a small ordered cell, which stands for a crystal whose mixed atoms are usually disordered. Its gap and band edges may differ from a random one's by a few tenths of an eV.", "Nothing tests how far the two crystals would react in time, or whether this interface could be grown. Other faces, endings or oxygen contents can give very different values."], "caution": "Some of these results are doubtful; see the notes after them.", "substrate": {"formula": "AlInP2", "space_group": "P-4m2", "lattice_lengths_A": [4.0, 4.0, 5.688], "face": "(001)", "cells_in_the_ending": 2, "outer_planes_before_relaxing": "In, P₂ at 1.5 Å, Al₂ at 2.8 Å", "on_the_relaxed_bare_face": "each element's outermost atom lies at a depth of 0.0 Å for In, 0.3 Å for P and 1.7 Å for Al", "hse06_gap_eV": 2.19, "r2scan_rvv10_gap_without_spin_orbit_coupling_eV": 1.84, "spin_orbit_coupling_included": true, "bare_ionisation_energy_eV": 5.24, "bare_electron_affinity_eV": 3.05}, "film": {"formula": "NaHoS2", "space_group": "R-3m", "lattice_lengths_A": [3.932, 3.932, 19.651], "face": "(10-14)", "cells_in_the_ending": 1, "outer_planes_before_relaxing": "NaHoS₂, NaHoS₂ at 2.9 Å", "on_the_relaxed_bare_face": "each element's outermost atom lies at a depth of 0.0 Å for S, 0.1 Å for Na and 0.3 Å for Ho", "note": "The lattice lengths are the unstrained crystal's, and the bare levels the strained film's.", "hse06_gap_eV": 3.11, "r2scan_rvv10_gap_without_spin_orbit_coupling_eV": 2.61, "spin_orbit_coupling_included": true, "bare_ionisation_energy_eV": 5.78, "bare_electron_affinity_eV": 2.67}, "fit": "2 cells of NaHoS₂(10-14) on 4 of AlInP₂(001), with [20-2-1] along [010], in 64.0 Å² and 120 atoms; the film is strained by +1.7% and +0.4% in the plane and −0.2% along its normal", "values": {"valence_offset_eV": -1.39, "conduction_offset_eV": -0.47, "work_of_separation_J_per_m2": 0.93, "shortest_distance_across_A": 2.71, "interface_dipole_eV": -0.85, "alignment": "staggered (type II), with the lower conduction edge in NaHoS₂ and the higher valence edge in AlInP₂"}, "standard_errors": {}, "definitions": {"valence_offset_eV": "The film's valence edge less the substrate's.", "conduction_offset_eV": "The film's conduction edge less the substrate's.", "work_of_separation_J_per_m2": "The energy to part the interface into two relaxed slabs, with the film still strained.", "shortest_distance_across_A": "The shortest distance between an atom of the substrate and one of the film.", "interface_dipole_eV": "How far joining raises the film's levels against the substrate's, from where a common vacuum level puts them."}, "search": ["the learned potential PET-MAD, with D3's dispersion, relaxed 32 placings, and has a work of separation of 0.97 J/m² for this one", "AlInP₂(001) is made neutral by a partly filled outer plane, and ends, before relaxing and in 2 cells of its face, in In, P₂ at 1.5 Å, Al₂ at 2.8 Å", "NaHoS₂ ends, before relaxing and in one cell of its face, in NaHoS₂, NaHoS₂ at 2.9 Å", "AlInP₂'s indices are on its ordered cell's axes, and its (001) is the (100) face of its parent zincblende", "the potential has no spin, and was given Y in place of Ho"], "other_endings": [], "bonding": "shortest distance across 2.71 Å (S–In, the film's atom first); contacts within 1.17 times their covalent radii and 0.7 Å of both atoms' shortest: S–In 3.1 per nm² at 2.71–2.74 Å, Na–P 3.1 per nm² at 2.93 Å, Ho–P 3.1 per nm² at 2.94 Å, Na–In 3.1 per nm² at 3.14 Å, Ho–In 3.1 per nm² at 3.26 Å", "structure": {"cell_A": [[0.0, 7.999, 0.0], [-7.999, 0.0, 0.0], [0.0, 0.0, 53.76]], "symbols": "In P P Al Al P P In In P P Al Al P P In In P P Al Al P P In In P P Al Al P P In In P P Al Al P P In In P P Al Al P P In In P P Al Al P P In In P P Al Al P P In S Na Ho S S Na Ho S S Na Ho S S Na Ho S S Na Ho S S Na Ho S S Na Ho S S Na Ho S S Na Ho S S Na Ho S S Na Ho S S Na Ho S S Na Ho S S Na Ho S", "substrate_atoms": 64, "positions_from_the_learned_potential_A": [[-0.0, 0.01, 6.92], [-0.0, 5.65, 7.22], [-0.0, 2.36, 7.22], [-6.0, 2.0, 8.58], [-6.0, 6.0, 8.58], [-5.98, 4.0, 9.9], [-2.02, 4.0, 9.9], [0.0, 0.0, 11.45], [0.0, 4.0, 11.45], [-0.0, 6.0, 13.0], [0.0, 2.0, 13.0], [-6.0, 2.0, 14.29], [-6.0, 6.0, 14.29], [-6.0, 4.0, 15.58], [-2.0, 4.0, 15.58], [0.0, 0.0, 17.13], [0.0, 4.0, 17.13], [-0.0, 6.0, 18.68], [0.0, 2.0, 18.68], [-6.0, 2.0, 19.98], [-6.0, 6.0, 19.98], [-6.0, 4.0, 21.27], [-2.0, 4.0, 21.27], [-0.0, 0.01, 22.86], [-0.0, 3.99, 22.82], [-0.0, 5.97, 24.38], [-8.0, 2.02, 24.4], [-5.98, 1.95, 25.71], [-5.97, 6.06, 25.65], [-5.66, 4.01, 26.98], [-2.34, 4.01, 26.98], [-0.0, 4.32, 27.47], [-4.0, 4.01, 6.92], [-4.0, 1.65, 7.22], [-4.0, 6.36, 7.22], [-2.0, 6.0, 8.58], [-2.0, 2.0, 8.58], [-1.98, 8.0, 9.9], [-6.02, 0.0, 9.9], [-4.0, 4.0, 11.45], [-4.0, 0.0, 11.45], [-4.0, 2.0, 13.0], [-4.0, 6.0, 13.0], [-2.0, 6.0, 14.29], [-2.0, 2.0, 14.29], [-2.0, 0.0, 15.58], [-6.0, 0.0, 15.58], [-4.0, 4.0, 17.13], [-4.0, 0.0, 17.13], [-4.0, 2.0, 18.68], [-4.0, 6.0, 18.68], [-2.0, 6.0, 19.98], [-2.0, 2.0, 19.98], [-2.0, 0.0, 21.27], [-6.0, 0.0, 21.27], [-4.0, 3.99, 22.84], [-4.0, 0.02, 22.8], [-4.0, 1.97, 24.37], [-4.0, 6.03, 24.32], [-2.04, 6.06, 25.65], [-2.02, 1.96, 25.71], [-1.72, 7.99, 27.03], [-6.29, 7.99, 27.03], [-4.0, 7.72, 27.81], [-7.99, 6.44, 46.84], [-1.99, 4.34, 46.73], [-2.0, 0.2, 46.56], [-8.0, 2.12, 46.66], [-6.0, 0.38, 43.93], [-8.0, 6.25, 43.94], [-8.0, 2.3, 43.93], [-2.0, 4.16, 43.84], [-8.0, 2.35, 41.17], [-2.0, 0.23, 41.1], [-2.0, 4.23, 41.1], [-8.0, 6.1, 41.03], [-6.0, 4.3, 38.38], [-8.0, 2.17, 38.31], [-8.0, 6.17, 38.31], [-2.0, 0.05, 38.24], [-8.0, 6.25, 35.59], [-2.0, 4.12, 35.51], [-2.0, 0.12, 35.51], [-8.0, 2.0, 35.44], [-6.03, 0.19, 32.77], [-8.0, 6.03, 32.72], [-8.0, 2.12, 32.71], [-2.04, 3.97, 32.64], [-8.0, 2.24, 29.96], [-1.72, 0.02, 29.96], [-5.9, 4.04, 29.93], [-8.0, 5.76, 29.73], [-3.99, 6.44, 46.84], [-5.99, 4.34, 46.73], [-6.0, 0.2, 46.56], [-4.0, 2.12, 46.66], [-2.0, 0.38, 43.93], [-4.0, 6.25, 43.94], [-4.0, 2.3, 43.93], [-6.0, 4.16, 43.84], [-4.0, 2.35, 41.17], [-6.0, 0.23, 41.1], [-6.0, 4.23, 41.1], [-4.0, 6.1, 41.03], [-2.0, 4.3, 38.38], [-4.0, 2.17, 38.31], [-4.0, 6.17, 38.31], [-6.0, 0.05, 38.24], [-4.0, 6.25, 35.59], [-6.0, 4.12, 35.51], [-6.0, 0.12, 35.51], [-4.0, 2.0, 35.44], [-1.96, 0.19, 32.77], [-4.0, 6.11, 32.72], [-4.0, 2.03, 32.71], [-5.96, 3.96, 32.64], [-4.0, 2.05, 29.97], [-6.28, 0.01, 29.96], [-2.1, 4.04, 29.93], [-4.0, 6.05, 29.86]], "relaxed_positions_A": [[-0.0, 0.01, 6.92], [-0.0, 5.65, 7.22], [-0.0, 2.36, 7.22], [-6.0, 2.0, 8.58], [-6.0, 6.0, 8.58], [-5.98, 4.0, 9.9], [-2.02, 4.0, 9.9], [0.0, 0.0, 11.45], [0.0, 4.0, 11.45], [0.0, 6.0, 13.0], [0.0, 2.0, 13.0], [-6.0, 2.0, 14.29], [-6.0, 6.0, 14.29], [-6.0, 4.0, 15.58], [-2.0, 4.0, 15.58], [0.0, 0.0, 17.13], [0.0, 4.0, 17.13], [0.0, 6.0, 18.68], [0.0, 2.0, 18.68], [-6.0, 2.0, 19.98], [-6.0, 6.0, 19.98], [-6.0, 4.0, 21.27], [-2.0, 4.0, 21.27], [-0.0, 0.01, 22.85], [-0.0, 3.99, 22.82], [-0.0, 5.97, 24.39], [-8.0, 2.02, 24.41], [-5.98, 1.95, 25.71], [-5.96, 6.05, 25.67], [-5.64, 4.0, 27.01], [-2.36, 4.0, 27.01], [-0.0, 4.28, 27.45], [-4.0, 4.01, 6.92], [-4.0, 1.65, 7.22], [-4.0, 6.36, 7.22], [-2.0, 6.0, 8.58], [-2.0, 2.0, 8.58], [-1.98, 8.0, 9.9], [-6.02, 0.0, 9.9], [-4.0, 4.0, 11.45], [-4.0, 0.0, 11.45], [-4.0, 2.0, 13.0], [-4.0, 6.0, 13.0], [-2.0, 6.0, 14.29], [-2.0, 2.0, 14.29], [-2.0, 0.0, 15.58], [-6.0, 0.0, 15.58], [-4.0, 4.0, 17.13], [-4.0, 0.0, 17.13], [-4.0, 2.0, 18.68], [-4.0, 6.0, 18.68], [-2.0, 6.0, 19.98], [-2.0, 2.0, 19.98], [-2.0, 0.0, 21.27], [-6.0, 0.0, 21.27], [-4.0, 3.98, 22.83], [-4.0, 0.02, 22.8], [-4.0, 1.98, 24.37], [-4.0, 6.02, 24.33], [-2.04, 6.05, 25.67], [-2.02, 1.95, 25.71], [-1.69, 7.99, 27.04], [-6.31, 7.99, 27.04], [-4.0, 7.79, 27.83], [-8.0, 6.46, 46.82], [-2.0, 4.36, 46.71], [-2.0, 0.22, 46.54], [-8.0, 2.14, 46.63], [-6.0, 0.4, 43.91], [-8.0, 6.28, 43.92], [-8.0, 2.32, 43.91], [-2.0, 4.18, 43.82], [-8.0, 2.37, 41.15], [-2.0, 0.25, 41.08], [-2.0, 4.25, 41.08], [-8.0, 6.12, 41.01], [-6.0, 4.32, 38.36], [-8.0, 2.2, 38.29], [-8.0, 6.2, 38.29], [-2.0, 0.07, 38.22], [-8.0, 6.27, 35.56], [-2.0, 4.14, 35.49], [-2.0, 0.14, 35.49], [-8.0, 2.02, 35.42], [-6.03, 0.21, 32.78], [-8.0, 6.04, 32.7], [-8.0, 2.13, 32.7], [-2.04, 3.95, 32.63], [-8.0, 2.25, 29.97], [-1.72, 0.01, 29.97], [-5.9, 4.05, 29.93], [-8.0, 5.75, 29.76], [-4.0, 6.46, 46.82], [-6.0, 4.36, 46.71], [-6.0, 0.22, 46.54], [-4.0, 2.14, 46.63], [-2.0, 0.4, 43.91], [-4.0, 6.28, 43.92], [-4.0, 2.32, 43.91], [-6.0, 4.18, 43.82], [-4.0, 2.37, 41.15], [-6.0, 0.25, 41.08], [-6.0, 4.25, 41.08], [-4.0, 6.12, 41.01], [-2.0, 4.32, 38.36], [-4.0, 2.2, 38.29], [-4.0, 6.2, 38.29], [-6.0, 0.07, 38.22], [-4.0, 6.27, 35.56], [-6.0, 4.14, 35.49], [-6.0, 0.14, 35.49], [-4.0, 2.02, 35.42], [-1.97, 0.21, 32.78], [-4.0, 6.12, 32.71], [-4.0, 2.04, 32.7], [-5.96, 3.95, 32.63], [-4.0, 2.07, 29.97], [-6.28, 0.01, 29.97], [-2.1, 4.05, 29.93], [-4.0, 6.02, 29.88]], "largest_force_eV_per_A": 0.026}, "notes_on_the_results": {"known_limit": "Where our DFT code holds a lanthanide's 4f shell in the core, it uses pslibrary's PAW files with an added f projector. That projector was set by agreement with VASP, so a repeat in VASP isn't wholly independent. ", "warnings": ["AlInP₂'s bare levels, and so the dipole, are those of its partly filled plane, and may be far from a real surface's. So may the line-up, where the crystals hardly bond."]}, "run_times": ["structure search with the learned potential PET-MAD and D3 (120 atoms): 208 s on 16 vCPUs (AMD EPYC).", "r²SCAN+rVV10 potentials and edges of a bulk crystal in our DFT code, 2 runs (4 atoms): 4 to 5 s each on 16 vCPUs (AMD EPYC).", "HSE06 band edges of a bulk crystal in our DFT code (4 atoms): 7 s on 16 vCPUs (AMD EPYC).", "HSE06 band edges of a bulk crystal in our DFT code (4 atoms): 23 s on 16 vCPUs (Intel Xeon).", "r²SCAN+rVV10 relaxation of a slab in our DFT code, 3 runs (56 to 120 atoms): 48 to 200 s each on 16 vCPUs (Intel Xeon).", "r²SCAN+rVV10 single point of a slab in our DFT code, 3 runs (56 to 120 atoms): 52 to 254 s each on 16 vCPUs (Intel Xeon)."]}